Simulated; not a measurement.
{"material": "Ruddlesden–Popper Ca₃Ti₂O₇, stress-free", "wanted": "its energy against competing phases", "series": ["Ruddlesden–Popper A₃Ti₂O₇, stress-free: A changes", "Ruddlesden–Popper Caₙ₊₁TiₙO₃ₙ₊₁, stress-free: n changes", "Ruddlesden–Popper Ca₃M₂O₇, stress-free: M changes"], "method": "Plane-wave PAW DFT in VASP 6.6.1 (a patched build, r10), at 0 K and without spin, in a neutral periodic cell, Ca₆Ti₄O₁₄. It has a cutoff of 600 eV, mostly the GW potentials, a correction for Pulay stress, and 16 k-points, moved a quarter of a step off Γ. The learned potential PET-MAD searched for distortions from 34 shaken starts, and PBEsol relaxed its lowest minimum. Each functional relaxed the atoms and the lattice itself, and went on downhill wherever a vibration at Γ was unstable, alone or with a strain, whose stiffness was taken from the learned potential. So only distortions with this cell's period were tried. Each other phase has its own search and relaxations, in a cell and on a k-mesh of its own. HSE06's energies are for the r²SCAN+rVV10 structures, as PBEsol's on a fine k-mesh plus the hybrid's change from it on a coarse one.", "definitions": "A formula unit is that of the undoped host, Ca₃Ti₂O₇, with its share of any added or missing atoms. Energies have no zero-point or thermal part, and no surfaces. A cell's framework is the bonds of the cations on Ti's sites, up to 1.3 times each one's mean length. The cell counts as its phase while it keeps most of the ideal framework's bonds, gains few others, and keeps roughly its shape, so it may be tilted, distorted, or rebuilt around a dopant. Coordinations are Hoppe's effective ones. Other compounds of these elements, which weren't tried, may lie lower.", "known_errors": ["These energies have no check against measurements for such oxides.", "In four cases, finer k-meshes moved these energies by up to 1.5 meV per formula unit (6% of that difference), and HSE06's by up to 4 meV (1% of that one).", "The learned potential slightly favours polar forms. Of the first 135 cells that were searched again from another seed, two ended lower, by 1 and 4 meV per formula unit. "], "a_formula_unit_could_split_into": {"perovskite CaTiO₃": 2.0, "rock-salt CaO": 1.0}, "its energy over the compounds into which it could split, in meV per formula unit": {"r²SCAN+rVV10": 139.4, "PBEsol": 87.0, "LDA": 148.8, "HSE06": 52.3, "methods_agree_on_the_sign": "yes"}, "each_phase_in_r²SCAN+rVV10": {"Ruddlesden–Popper": {"space_group": "Cmc2_1", "a_b_c_A": [3.824, 3.824, 19.354], "volume_per_formula_unit_A3": 141.48, "mean_bond_A_and_coordination": {"Ca": [2.419, 6.6], "Ti": [1.951, 6.0]}, "framework's_bonds": {"ideal": 24, "lost": 0, "new": 0}, "largest_shift_from_an_ideal_site_A": 0.45, "HSE06_gap_eV": 4.11}, "perovskite CaTiO₃": {"space_group": "Pnma", "a_b_c_A": [3.813, 3.813, 3.802], "volume_per_formula_unit_A3": 55.25, "mean_bond_A_and_coordination": {"Ca": [2.462, 7.7], "Ti": [1.953, 6.0]}, "framework's_bonds": {"ideal": 24, "lost": 0, "new": 0}, "largest_shift_from_an_ideal_site_A": 0.44, "HSE06_gap_eV": 3.97}, "rock-salt CaO": {"space_group": "Fm-3m", "a_b_c_A": [4.777, 4.777, 4.777], "volume_per_formula_unit_A3": 27.25, "mean_bond_A_and_coordination": {"Ca": [2.388, 6.0]}, "framework's_bonds": {"ideal": 48, "lost": 0, "new": 0}, "largest_shift_from_an_ideal_site_A": 0.0, "HSE06_gap_eV": 5.34}}, "run_times": ["a search with the learned potential PET-MAD, 3 runs (16 to 24 atoms): 34 to 93 s each on 16 vCPUs (AMD EPYC, Intel Xeon).", "PBEsol relaxation in VASP, 6 runs (16 to 24 atoms): 96 to 354 s each on 16 vCPUs (AMD EPYC, Intel Xeon).", "PBEsol forces on displaced atoms in VASP, 7 runs (16 to 24 atoms): 248 to 992 s each on 16 vCPUs (AMD EPYC, Intel Xeon).", "r²SCAN+rVV10 relaxation in VASP, 3 runs (16 to 24 atoms): 630 to 1,079 s each on 16 vCPUs (AMD EPYC).", "PBEsol permittivity and Born charges by perturbation theory in VASP, 4 runs (16 to 24 atoms): 528 to 2,050 s each on 16 vCPUs (AMD EPYC).", "r²SCAN+rVV10 forces on displaced atoms in VASP, 7 runs (16 to 24 atoms): 498 to 1,145 s each on 16 vCPUs (AMD EPYC, Intel Xeon).", "r²SCAN+rVV10 relaxation under constant forces in VASP, 2 runs (24 atoms): 1,283 to 1,782 s each on 16 vCPUs (AMD EPYC).", "r²SCAN+rVV10 levels on a fine mesh in VASP (24 atoms): 382 s on 16 vCPUs (AMD EPYC).", "PBEsol relaxation under constant forces in VASP, 2 runs (24 atoms): 425 to 452 s each on 16 vCPUs (AMD EPYC).", "PBEsol levels on a fine mesh in VASP, 4 runs (16 to 24 atoms): 101 to 195 s each on 16 vCPUs (AMD EPYC, Intel Xeon).", "LDA relaxation in VASP, 3 runs (16 to 24 atoms): 141 to 341 s each on 16 vCPUs (AMD EPYC).", "LDA forces on displaced atoms in VASP, 5 runs (16 to 24 atoms): 131 to 970 s each on 16 vCPUs (AMD EPYC).", "LDA permittivity and Born charges by perturbation theory in VASP (24 atoms): 1,512 s on 16 vCPUs (AMD EPYC).", "LDA relaxation under constant forces in VASP, 2 runs (24 atoms): 276 to 351 s each on 16 vCPUs (AMD EPYC).", "LDA levels on a fine mesh in VASP (24 atoms): 204 s on 16 vCPUs (AMD EPYC).", "HSE06 single point in VASP, 3 runs (16 to 24 atoms): 238 to 724 s each on 32 vCPUs (AMD EPYC, Intel Xeon).", "dielectric-dependent hybrid single point in VASP (24 atoms): 546 s on 32 vCPUs (AMD EPYC).", "r²SCAN+rVV10 permittivity and Born charges in finite fields in VASP (24 atoms): 2,127 s on 32 vCPUs (AMD EPYC)."]}